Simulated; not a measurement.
{"material": "Ia-3 In₂O₃(100) on R-3 MgPdF₆(01-12)", "family": "junctions of semiconductors and insulators", "design": {"substrate": "MgPdF6", "film": "In2O3", "fit": 1}, "method": "One abrupt interface between two stoichiometric slabs in vacuum, at 0 K, with the film strained to the substrate. Indices are on the axes of each space group's standard setting. Each crystal was relaxed beforehand in r²SCAN+rVV10 in VASP. The learned potential PET-MAD ranked its faces and endings, and with D3 chose the arrangement, and but for magnetic metals and some other magnets set the film's thinning and inner displacements and each slab's far face, which DFT holds as they are. r²SCAN+rVV10 in our DFT code (PAW, 480 eV, dipole correction) relaxed up to 6 Å on each side of the interface, and the same atoms of each slab alone, for up to three pairs of endings. The values are those of the pair with the highest work of separation less the cost of its two cuts, which is the potential's less what the bare slabs gain in DFT. That pair's bare film is then compared, by its shape, with a table, made once beforehand, of the substrates that this library's calculations relaxed for the same cut of its face. Here the most like of them lies clearly above the lowest in a cell that tiles this one, of those with no more paired anions. So the film is also started from that lowest slab, strained to fit, and relaxed and run in the same way as the search's. It ends 0.39 J/m² lower, so the work of separation, the film's bare levels and the dipole are that film's. The field that carries the film's band edges to the interface in the joined cell is still fitted with the search's own film. Band edges are those of the unstrained bulk crystals in HSE06, plus any spin–orbit shift, lined up by the atoms' potentials in each slab's middle, and followed to the interface along any field there. The spin–orbit shifts of MgPdF₆ and In₂O₃ are from r²SCAN in VASP.", "check_against_measurements": {"summary": "The valence offsets were compared with published measurements on 103 pairs, whatever face was measured, and the conduction offsets on 40, many of them derived from measured gaps. They were 0.91 and 0.93 eV off (root mean square). Half of the valence offsets were within 0.38 eV, but 19 missed by over 1 eV, and the worst by 3.9 eV. Sorted afterwards, those with a face that is said to be made neutral by a partly filled plane, or with a warning of a field, did no better than predicting no change, and those with a gap of over 6 eV were about 1.2 eV off. The work and the dipole are unchecked. About a fifth of the library was added after this comparison: most of its magnets, ordered alloys and semimetals, every crystal of over 24 atoms, and those with Pr, Nd or a noble gas.", "properties": {"valence offset": {"bar": "missed, with a mean error in a change of 0.92 eV, against a bar of 0.35 and 1.76 for predicting no change", "least_change_taken_as_resolved": "0.95 eV"}, "conduction offset": {"bar": "missed, with a mean error in a change of 0.70 eV, against a bar of 0.35 and 1.42 for predicting no change", "least_change_taken_as_resolved": "0.95 eV"}}}, "known_limit": "Our DFT code often warns that a k-mesh, which is shifted off Γ, lacks the crystal's symmetry. For 107 bulk crystals with that warning, the HSE06 gaps were within 0.1 eV of VASP's. Its effect on the slabs is untested.", "warnings": ["Only those faces of In₂O₃ that have small cells were tried, so it may have one of lower energy.", "Nothing tests how far the two crystals would react in time, or whether this interface could be grown. Other faces, endings or oxygen contents can give very different values."], "caution": "Some of these results are doubtful; see the notes after them.", "substrate": {"formula": "MgPdF6", "space_group": "R-3", "lattice_lengths_A": [4.859, 4.859, 13.521], "face": "(01-12)", "cells_in_the_ending": 1, "outer_planes_before_relaxing": "F, F₂ at 1.2 Å, MgPd at 1.8 Å, F₂ at 2.3 Å (the cut goes through a plane of F₂, and leaves it partly filled, with F)", "on_the_relaxed_bare_face": "each element's outermost atom lies at a depth of 0.0 Å for F, 1.7 Å for Pd and 1.9 Å for Mg", "hse06_gap_eV": 4.24, "r2scan_rvv10_gap_without_spin_orbit_coupling_eV": 2.47, "spin_orbit_coupling_included": true, "bare_ionisation_energy_eV": 11.01, "bare_electron_affinity_eV": 6.78}, "film": {"formula": "In2O3", "space_group": "Ia-3", "lattice_lengths_A": [10.15, 10.15, 10.15], "face": "(100)", "cells_in_the_ending": 1, "outer_planes_before_relaxing": "O, In₂ at 1.2 Å, In₂ at 1.5 Å, O₇ at 2.4 Å (the cut goes through a plane of O₈, and leaves it partly filled, with O)", "on_the_relaxed_bare_face": "each element's outermost atom lies at a depth of 0.0 Å for O and 1.2 Å for In", "note": "The lattice lengths are the unstrained crystal's, and the bare levels the strained film's.", "hse06_gap_eV": 2.6, "r2scan_rvv10_gap_without_spin_orbit_coupling_eV": 1.61, "spin_orbit_coupling_included": true, "bare_ionisation_energy_eV": 8.26, "bare_electron_affinity_eV": 5.66}, "fit": "1 cell of In₂O₃(100) on 4 of MgPdF₆(01-12), with [010] along [2-1-10], in 103.2 Å² and 352 atoms; the film is strained by +4.6% and −4.3% in the plane and +0.1% along its normal", "values": {"valence_offset_eV": 1.83, "conduction_offset_eV": 0.2, "work_of_separation_J_per_m2": 0.86, "shortest_distance_across_A": 1.94, "interface_dipole_eV": -0.92, "alignment": "staggered (type II), with the lower conduction edge in MgPdF₆ and the higher valence edge in In₂O₃"}, "standard_errors": {"valence_offset_eV": 0.05, "conduction_offset_eV": 0.05, "interface_dipole_eV": 0.05}, "definitions": {"valence_offset_eV": "The film's valence edge less the substrate's.", "conduction_offset_eV": "The film's conduction edge less the substrate's.", "work_of_separation_J_per_m2": "The energy to part the interface into two relaxed slabs, with the film still strained.", "shortest_distance_across_A": "The shortest distance between an atom of the substrate and one of the film.", "interface_dipole_eV": "How far joining raises the film's levels against the substrate's, from where a common vacuum level puts them.", "standard_errors": "Rough allowances for tied endings, a field in a slab, charge in r²SCAN's bands or a semimetal's gap on the k-mesh. They aren't statistical, and leave out the method's own error."}, "search": ["the learned potential PET-MAD, with D3's dispersion, relaxed 48 placings of 2 pairs of endings, and has a work of separation of 1.21 J/m² for this one, against its own bare slabs", "MgPdF₆ ends, before relaxing and in one cell of its face, in F, F₂ at 1.2 Å, MgPd at 1.8 Å, F₂ at 2.3 Å (the cut goes through a plane of F₂, and leaves it partly filled, with F)", "In₂O₃ ends, before relaxing and in one cell of its face, in O, In₂ at 1.2 Å, In₂ at 1.5 Å, O₇ at 2.4 Å (the cut goes through a plane of O₈, and leaves it partly filled, with O)"], "other_endings": ["with In₂O₃ ending in O₂, In₂ at 1.2 Å, In₂ at 1.5 Å, O₆ at 2.3 Å (the cut goes through a plane of O₈, and leaves it partly filled, with O₂), the search's own cells rank 0.29 J/m² behind in the same DFT, and that pair was taken no further"], "bonding": "shortest distance across 1.94 Å (O–Mg, the film's atom first); contacts within 1.17 times their covalent radii and 0.7 Å of both atoms' shortest: O–Mg 1.0 per nm² at 1.94 Å, In–F 5.8 per nm² at 2.06–2.29 Å", "structure": {"cell_A": [[9.718, 0.0, 0.0], [0.0, 10.617, 0.0], [0.0, 0.0, 57.6]], "symbols": "F F F Mg Pd F F F F F F Mg Pd F F F F F F Mg Pd F F F F F F Mg Pd F F F F F F Mg Pd F F F F F F Mg Pd F F F F F F Mg Pd F F F F F F Mg Pd F F F F F F Mg Pd F F F F F F Mg Pd F F F F F F Mg Pd F F F F F F Mg Pd F F F F F F Mg Pd F F F F F F Mg Pd F F F F F F Mg Pd F F F F F F Mg Pd F F F F F F Mg Pd F F F F F F Mg Pd F F F F F F Mg Pd F F F F F F Mg Pd F F F F F F Mg Pd F F F F F F Mg Pd F F F F F F Mg Pd F F F F F F Mg Pd F F F O In In In In O O O O O O O O O O O In In In In In In In In O O O O O O O O O O O O In In In In In In In In O O O O O O O O O O O O In In In In In In In In O O O O O O O O O O O O In In In In In In In In O O O O O O O O O O O O In In In In In In In In O O O O O O O O O O O O In In In In In In In In O O O O O O O O O O O O In In In In In In In In O O O O O O O O O O O In In In In O", "substrate_atoms": 192, "positions_from_the_learned_potential_A": [[4.17, 2.33, 6.94], [1.55, 3.16, 8.12], [0.88, 0.51, 8.12], [2.35, 4.76, 8.87], [0.01, 2.14, 8.65], [4.02, 3.79, 9.17], [3.32, 1.12, 9.16], [0.72, 1.93, 10.47], [1.63, 4.59, 10.64], [3.96, 0.05, 11.77], [3.24, 2.74, 11.8], [0.0, 1.72, 12.32], [2.42, 4.38, 12.37], [1.61, 0.71, 12.89], [0.87, 3.4, 12.91], [3.17, 4.15, 14.12], [4.12, 1.51, 14.18], [1.56, 2.26, 15.39], [0.82, 4.95, 15.4], [2.43, 3.95, 15.93], [0.0, 1.29, 15.93], [4.04, 2.94, 16.47], [3.3, 0.32, 16.48], [0.74, 1.07, 17.69], [1.69, 3.74, 17.75], [3.99, 4.49, 18.96], [3.25, 1.87, 18.97], [0.0, 0.86, 19.51], [2.43, 3.52, 19.51], [1.61, 5.16, 20.04], [0.87, 2.54, 20.05], [3.17, 3.29, 21.26], [4.12, 0.65, 21.32], [1.56, 1.4, 22.53], [0.82, 4.09, 22.54], [2.44, 3.09, 23.09], [0.01, 0.44, 23.05], [4.04, 2.05, 23.65], [3.33, 4.76, 23.69], [0.84, 0.25, 24.79], [1.89, 2.86, 25.03], [3.92, 3.69, 26.72], [3.16, 0.88, 26.64], [9.57, 10.54, 26.33], [2.24, 2.58, 26.92], [1.34, 4.22, 27.32], [0.41, 1.38, 27.43], [2.24, 2.22, 28.85], [4.17, 7.64, 6.94], [1.55, 8.47, 8.12], [0.88, 5.82, 8.12], [2.35, 10.07, 8.87], [0.01, 7.45, 8.65], [4.02, 9.1, 9.17], [3.32, 6.43, 9.16], [0.72, 7.24, 10.47], [1.63, 9.9, 10.64], [3.96, 5.36, 11.77], [3.24, 8.05, 11.8], [0.0, 7.03, 12.32], [2.42, 9.69, 12.37], [1.61, 6.02, 12.89], [0.87, 8.71, 12.91], [3.17, 9.46, 14.12], [4.12, 6.82, 14.18], [1.56, 7.57, 15.39], [0.82, 10.26, 15.4], [2.43, 9.25, 15.93], [0.0, 6.6, 15.93], [4.04, 8.25, 16.47], [3.3, 5.63, 16.48], [0.74, 6.38, 17.69], [1.69, 9.05, 17.75], [3.99, 9.8, 18.96], [3.25, 7.18, 18.97], [0.0, 6.17, 19.51], [2.43, 8.82, 19.51], [1.61, 10.47, 20.04], [0.87, 7.85, 20.05], [3.17, 8.6, 21.26], [4.12, 5.96, 21.32], [1.56, 6.71, 22.53], [0.82, 9.4, 22.54], [2.44, 8.39, 23.05], [9.71, 5.74, 23.08], [4.03, 7.37, 23.65], [3.31, 10.06, 23.66], [0.7, 5.5, 24.86], [1.62, 8.16, 24.95], [3.92, 9.01, 26.15], [3.23, 6.37, 26.24], [9.52, 5.22, 26.57], [2.38, 8.03, 26.7], [1.41, 9.62, 27.35], [0.85, 6.96, 27.32], [3.15, 8.04, 28.47], [9.03, 2.33, 6.94], [6.41, 3.16, 8.12], [5.74, 0.51, 8.12], [7.21, 4.76, 8.87], [4.87, 2.14, 8.65], [8.88, 3.79, 9.17], [8.18, 1.12, 9.16], [5.58, 1.93, 10.47], [6.49, 4.59, 10.64], [8.82, 0.05, 11.77], [8.1, 2.74, 11.8], [4.86, 1.72, 12.32], [7.28, 4.38, 12.37], [6.47, 0.71, 12.89], [5.73, 3.4, 12.91], [8.02, 4.15, 14.12], [8.98, 1.51, 14.18], [6.42, 2.26, 15.39], [5.68, 4.95, 15.4], [7.29, 3.95, 15.93], [4.86, 1.29, 15.93], [8.9, 2.94, 16.47], [8.16, 0.32, 16.48], [5.59, 1.07, 17.69], [6.55, 3.74, 17.75], [8.84, 4.49, 18.96], [8.11, 1.87, 18.97], [4.86, 0.86, 19.51], [7.29, 3.52, 19.51], [6.47, 5.16, 20.04], [5.73, 2.54, 20.05], [8.02, 3.29, 21.26], [8.98, 0.65, 21.32], [6.42, 1.4, 22.53], [5.68, 4.09, 22.54], [7.29, 3.09, 23.06], [4.86, 0.43, 23.06], [8.89, 2.06, 23.64], [8.16, 4.76, 23.66], [5.64, 0.22, 24.81], [6.43, 2.86, 24.94], [8.73, 3.49, 26.06], [7.89, 0.89, 26.13], [4.91, 0.04, 26.53], [7.17, 2.59, 26.68], [6.41, 4.26, 27.36], [5.63, 1.64, 27.34], [7.9, 2.39, 28.46], [9.03, 7.64, 6.94], [6.41, 8.47, 8.12], [5.74, 5.82, 8.12], [7.21, 10.07, 8.87], [4.87, 7.45, 8.65], [8.88, 9.1, 9.17], [8.18, 6.43, 9.16], [5.58, 7.24, 10.47], [6.49, 9.9, 10.64], [8.82, 5.36, 11.77], [8.1, 8.05, 11.8], [4.86, 7.03, 12.32], [7.28, 9.69, 12.37], [6.47, 6.02, 12.89], [5.73, 8.71, 12.91], [8.02, 9.46, 14.12], [8.98, 6.82, 14.18], [6.42, 7.57, 15.39], [5.68, 10.26, 15.4], [7.29, 9.25, 15.93], [4.86, 6.6, 15.93], [8.9, 8.25, 16.47], [8.16, 5.63, 16.48], [5.59, 6.38, 17.69], [6.55, 9.05, 17.75], [8.84, 9.8, 18.96], [8.11, 7.18, 18.97], [4.86, 6.17, 19.51], [7.29, 8.82, 19.51], [6.47, 10.47, 20.04], [5.73, 7.85, 20.05], [8.02, 8.6, 21.26], [8.98, 5.96, 21.32], [6.42, 6.71, 22.53], [5.68, 9.4, 22.54], [7.28, 8.39, 23.09], [4.86, 5.74, 23.07], [8.88, 7.38, 23.64], [8.21, 10.05, 23.7], [5.63, 5.5, 24.82], [6.45, 8.18, 25.04], [8.75, 8.87, 26.22], [7.99, 6.35, 26.08], [4.86, 5.32, 26.54], [7.19, 7.93, 26.8], [6.29, 9.55, 27.41], [5.67, 6.89, 27.39], [8.04, 7.87, 28.58], [6.42, 8.25, 50.66], [5.08, 1.88, 49.05], [5.03, 7.48, 49.45], [2.53, 4.56, 48.96], [7.4, 9.39, 49.26], [4.38, 5.51, 48.98], [8.97, 8.16, 48.47], [5.5, 10.61, 49.0], [1.0, 3.25, 48.56], [6.51, 3.16, 48.38], [3.56, 8.42, 48.4], [1.74, 0.08, 48.4], [8.33, 0.32, 48.19], [1.44, 5.95, 47.92], [6.21, 8.25, 47.78], [3.69, 2.99, 48.07], [4.83, 9.71, 47.11], [0.23, 9.72, 47.38], [0.32, 4.45, 46.95], [5.16, 4.44, 47.15], [2.06, 1.71, 47.24], [7.85, 7.24, 46.97], [2.8, 7.19, 46.95], [7.38, 1.73, 47.02], [1.36, 8.39, 46.08], [8.7, 3.03, 46.1], [3.72, 0.68, 46.19], [6.37, 5.9, 46.19], [1.69, 3.35, 45.73], [3.69, 5.53, 45.85], [6.38, 0.26, 45.82], [8.49, 8.75, 45.68], [5.98, 3.08, 45.68], [0.95, 0.57, 45.71], [4.04, 8.42, 45.57], [9.01, 5.86, 45.76], [7.46, 4.47, 44.89], [2.51, 9.88, 44.9], [0.16, 7.53, 44.52], [5.05, 6.82, 44.57], [5.01, 1.49, 44.6], [0.23, 2.15, 44.51], [7.45, 9.83, 44.23], [2.64, 4.5, 44.22], [9.0, 0.59, 43.45], [4.13, 3.1, 43.44], [1.07, 5.91, 43.44], [5.92, 8.42, 43.45], [3.62, 0.26, 43.38], [1.58, 8.74, 43.37], [8.49, 3.44, 43.38], [6.44, 5.56, 43.38], [3.76, 5.96, 42.98], [6.31, 0.65, 42.98], [1.45, 3.05, 42.98], [8.62, 8.35, 42.98], [0.18, 4.5, 42.03], [5.03, 4.5, 42.03], [5.03, 9.81, 42.03], [0.17, 9.81, 42.03], [7.13, 7.16, 42.03], [2.94, 1.85, 42.03], [7.8, 1.85, 42.03], [2.27, 7.15, 42.03], [6.3, 3.05, 41.08], [3.76, 8.35, 41.07], [8.62, 5.96, 41.07], [1.45, 0.65, 41.07], [6.44, 8.74, 40.68], [8.48, 0.26, 40.68], [1.58, 5.57, 40.68], [3.63, 3.44, 40.68], [1.06, 8.41, 40.61], [5.93, 5.9, 40.61], [9.0, 3.1, 40.61], [4.14, 0.59, 40.61], [2.61, 9.81, 39.83], [7.46, 4.5, 39.83], [5.03, 2.2, 39.49], [0.18, 1.5, 39.49], [0.18, 6.81, 39.49], [5.03, 7.5, 39.49], [2.61, 4.5, 39.14], [7.46, 9.82, 39.14], [4.14, 5.9, 38.36], [8.99, 8.41, 38.36], [5.93, 0.6, 38.36], [1.06, 3.11, 38.36], [8.48, 5.57, 38.3], [6.44, 3.44, 38.29], [3.63, 8.75, 38.3], [1.58, 0.26, 38.3], [8.62, 0.65, 37.9], [1.45, 5.96, 37.9], [6.31, 8.36, 37.9], [3.76, 3.05, 37.9], [5.03, 9.81, 36.95], [0.17, 9.81, 36.95], [0.18, 4.5, 36.95], [5.03, 4.5, 36.95], [2.27, 1.85, 36.95], [7.8, 7.16, 36.94], [2.94, 7.16, 36.95], [7.13, 1.85, 36.94], [1.44, 8.35, 35.99], [8.62, 3.05, 35.99], [3.76, 0.65, 35.99], [6.31, 5.96, 35.99], [1.58, 3.44, 35.59], [3.62, 5.57, 35.6], [6.44, 0.26, 35.59], [8.49, 8.75, 35.6], [5.92, 3.11, 35.53], [1.07, 0.6, 35.53], [4.14, 8.41, 35.53], [9.0, 5.9, 35.52], [7.47, 4.48, 34.75], [2.57, 9.83, 34.73], [0.18, 7.5, 34.4], [5.05, 6.83, 34.42], [5.0, 1.54, 34.41], [0.19, 2.17, 34.38], [7.48, 9.84, 34.05], [2.69, 4.44, 34.05], [8.99, 0.58, 33.27], [4.24, 3.13, 33.2], [1.15, 5.88, 33.38], [5.95, 8.44, 33.18], [3.53, 0.38, 33.24], [1.54, 8.75, 33.18], [8.5, 3.4, 33.24], [6.45, 5.59, 33.28], [3.81, 5.98, 32.9], [6.28, 0.67, 32.84], [1.52, 2.96, 32.85], [8.59, 8.36, 32.79], [0.28, 4.48, 31.98], [5.05, 4.62, 31.76], [4.89, 9.91, 32.01], [0.09, 9.82, 31.79], [7.14, 7.07, 31.92], [3.05, 1.96, 31.63], [7.71, 1.87, 31.81], [2.35, 7.13, 31.92], [6.37, 3.22, 30.89], [3.79, 8.39, 31.11], [8.72, 5.95, 31.1], [1.5, 0.56, 30.8], [8.5, 0.34, 30.51], [1.66, 5.55, 30.64], [3.33, 3.89, 30.71], [1.01, 8.39, 30.36], [6.08, 5.99, 30.47], [9.13, 3.17, 30.58], [4.17, 0.5, 30.42], [2.72, 9.68, 29.88], [7.53, 4.55, 29.75], [0.15, 1.6, 29.53], [0.18, 6.69, 29.46], [8.9, 5.25, 28.41]], "relaxed_positions_A": [[4.17, 2.33, 6.94], [1.55, 3.16, 8.12], [0.88, 0.51, 8.12], [2.35, 4.76, 8.87], [0.01, 2.14, 8.65], [4.02, 3.79, 9.17], [3.32, 1.12, 9.16], [0.72, 1.93, 10.47], [1.63, 4.59, 10.64], [3.96, 0.05, 11.77], [3.24, 2.74, 11.8], [0.0, 1.72, 12.32], [2.42, 4.38, 12.37], [1.61, 0.71, 12.89], [0.87, 3.4, 12.91], [3.17, 4.15, 14.12], [4.12, 1.51, 14.18], [1.56, 2.26, 15.39], [0.82, 4.95, 15.4], [2.43, 3.95, 15.93], [0.0, 1.29, 15.93], [4.04, 2.94, 16.47], [3.3, 0.32, 16.48], [0.74, 1.07, 17.69], [1.69, 3.74, 17.75], [3.99, 4.49, 18.96], [3.25, 1.87, 18.97], [0.0, 0.86, 19.51], [2.43, 3.52, 19.51], [1.61, 5.16, 20.04], [0.87, 2.54, 20.05], [3.17, 3.29, 21.26], [4.12, 0.65, 21.32], [1.56, 1.4, 22.53], [0.82, 4.09, 22.54], [2.42, 3.09, 23.13], [0.01, 0.43, 23.08], [4.05, 2.07, 23.62], [3.33, 4.76, 23.66], [0.81, 0.19, 24.84], [1.93, 2.87, 25.04], [4.01, 3.51, 26.76], [3.06, 0.85, 26.72], [9.67, 10.64, 26.53], [2.25, 2.62, 26.96], [1.42, 4.29, 27.33], [0.39, 1.79, 27.26], [2.2, 2.25, 28.91], [4.17, 7.64, 6.94], [1.55, 8.47, 8.12], [0.88, 5.82, 8.12], [2.35, 10.07, 8.87], [0.01, 7.45, 8.65], [4.02, 9.1, 9.17], [3.32, 6.43, 9.16], [0.72, 7.24, 10.47], [1.63, 9.9, 10.64], [3.96, 5.36, 11.77], [3.24, 8.05, 11.8], [0.0, 7.03, 12.32], [2.42, 9.69, 12.37], [1.61, 6.02, 12.89], [0.87, 8.71, 12.91], [3.17, 9.46, 14.12], [4.12, 6.82, 14.18], [1.56, 7.57, 15.39], [0.82, 10.26, 15.4], [2.43, 9.25, 15.93], [0.0, 6.6, 15.93], [4.04, 8.25, 16.47], [3.3, 5.63, 16.48], [0.74, 6.38, 17.69], [1.69, 9.05, 17.75], [3.99, 9.8, 18.96], [3.25, 7.18, 18.97], [0.0, 6.17, 19.51], [2.43, 8.82, 19.51], [1.61, 10.47, 20.04], [0.87, 7.85, 20.05], [3.17, 8.6, 21.26], [4.12, 5.96, 21.32], [1.56, 6.71, 22.53], [0.82, 9.4, 22.54], [2.43, 8.38, 23.09], [9.72, 5.74, 23.07], [4.05, 7.37, 23.63], [3.28, 10.12, 23.57], [0.72, 5.48, 24.83], [1.57, 8.08, 24.8], [3.92, 9.1, 25.84], [3.22, 6.12, 26.5], [9.61, 5.3, 26.6], [2.37, 8.21, 26.56], [0.81, 10.22, 28.3], [0.83, 7.14, 27.34], [3.26, 8.59, 28.27], [9.03, 2.33, 6.94], [6.41, 3.16, 8.12], [5.74, 0.51, 8.12], [7.21, 4.76, 8.87], [4.87, 2.14, 8.65], [8.88, 3.79, 9.17], [8.18, 1.12, 9.16], [5.58, 1.93, 10.47], [6.49, 4.59, 10.64], [8.82, 0.05, 11.77], [8.1, 2.74, 11.8], [4.86, 1.72, 12.32], [7.28, 4.38, 12.37], [6.47, 0.71, 12.89], [5.73, 3.4, 12.91], [8.02, 4.15, 14.12], [8.98, 1.51, 14.18], [6.42, 2.26, 15.39], [5.68, 4.95, 15.4], [7.29, 3.95, 15.93], [4.86, 1.29, 15.93], [8.9, 2.94, 16.47], [8.16, 0.32, 16.48], [5.59, 1.07, 17.69], [6.55, 3.74, 17.75], [8.84, 4.49, 18.96], [8.11, 1.87, 18.97], [4.86, 0.86, 19.51], [7.29, 3.52, 19.51], [6.47, 5.16, 20.04], [5.73, 2.54, 20.05], [8.02, 3.29, 21.26], [8.98, 0.65, 21.32], [6.42, 1.4, 22.53], [5.68, 4.09, 22.54], [7.29, 3.08, 23.11], [4.86, 0.44, 23.06], [8.9, 2.07, 23.64], [8.16, 4.78, 23.62], [5.63, 0.27, 24.8], [6.43, 2.88, 24.92], [8.67, 3.63, 26.05], [7.97, 0.9, 26.12], [4.84, 0.0, 26.53], [7.18, 2.6, 26.68], [6.38, 4.28, 27.43], [5.68, 1.57, 27.31], [7.9, 2.37, 28.45], [9.03, 7.64, 6.94], [6.41, 8.47, 8.12], [5.74, 5.82, 8.12], [7.21, 10.07, 8.87], [4.87, 7.45, 8.65], [8.88, 9.1, 9.17], [8.18, 6.43, 9.16], [5.58, 7.24, 10.47], [6.49, 9.9, 10.64], [8.82, 5.36, 11.77], [8.1, 8.05, 11.8], [4.86, 7.03, 12.32], [7.28, 9.69, 12.37], [6.47, 6.02, 12.89], [5.73, 8.71, 12.91], [8.02, 9.46, 14.12], [8.98, 6.82, 14.18], [6.42, 7.57, 15.39], [5.68, 10.26, 15.4], [7.29, 9.25, 15.93], [4.86, 6.6, 15.93], [8.9, 8.25, 16.47], [8.16, 5.63, 16.48], [5.59, 6.38, 17.69], [6.55, 9.05, 17.75], [8.84, 9.8, 18.96], [8.11, 7.18, 18.97], [4.86, 6.17, 19.51], [7.29, 8.82, 19.51], [6.47, 10.47, 20.04], [5.73, 7.85, 20.05], [8.02, 8.6, 21.26], [8.98, 5.96, 21.32], [6.42, 6.71, 22.53], [5.68, 9.4, 22.54], [7.28, 8.39, 23.11], [4.86, 5.74, 23.08], [8.89, 7.38, 23.61], [8.19, 10.06, 23.66], [5.62, 5.5, 24.82], [6.52, 8.22, 24.98], [8.81, 8.97, 26.26], [8.07, 6.43, 26.07], [4.84, 5.27, 26.59], [7.21, 8.0, 26.76], [6.28, 9.57, 27.36], [5.7, 6.94, 27.29], [7.95, 7.96, 28.6], [6.44, 8.23, 50.65], [5.1, 1.87, 49.03], [5.05, 7.46, 49.43], [2.55, 4.55, 48.94], [7.42, 9.37, 49.24], [4.4, 5.49, 48.97], [8.99, 8.14, 48.46], [5.52, 10.59, 48.98], [1.02, 3.24, 48.55], [6.53, 3.14, 48.36], [3.58, 8.4, 48.38], [1.77, 0.07, 48.38], [8.36, 0.3, 48.17], [1.46, 5.94, 47.9], [6.24, 8.23, 47.76], [3.71, 2.97, 48.05], [4.85, 9.7, 47.1], [0.25, 9.71, 47.36], [0.35, 4.43, 46.93], [5.19, 4.43, 47.13], [2.08, 1.7, 47.22], [7.87, 7.23, 46.96], [2.82, 7.18, 46.93], [7.41, 1.71, 47.0], [1.38, 8.37, 46.06], [8.73, 3.01, 46.08], [3.74, 0.66, 46.17], [6.39, 5.88, 46.17], [1.72, 3.33, 45.72], [3.71, 5.52, 45.83], [6.41, 0.24, 45.8], [8.51, 8.74, 45.66], [6.0, 3.06, 45.66], [0.97, 0.56, 45.7], [4.06, 8.4, 45.55], [9.03, 5.85, 45.74], [7.48, 4.45, 44.87], [2.53, 9.86, 44.89], [0.18, 7.51, 44.51], [5.07, 6.8, 44.55], [5.03, 1.48, 44.58], [0.25, 2.14, 44.49], [7.47, 9.82, 44.21], [2.67, 4.48, 44.2], [9.02, 0.58, 43.43], [4.16, 3.09, 43.42], [1.09, 5.89, 43.43], [5.95, 8.4, 43.43], [3.65, 0.25, 43.36], [1.61, 8.73, 43.36], [8.51, 3.43, 43.36], [6.46, 5.55, 43.36], [3.78, 5.94, 42.96], [6.33, 0.64, 42.96], [1.47, 3.03, 42.96], [8.64, 8.34, 42.96], [0.2, 4.49, 42.01], [5.06, 4.49, 42.01], [5.06, 9.8, 42.01], [0.2, 9.8, 42.01], [7.15, 7.14, 42.01], [2.96, 1.83, 42.01], [7.82, 1.84, 42.01], [2.29, 7.14, 42.01], [6.33, 3.03, 41.06], [3.78, 8.34, 41.06], [8.64, 5.94, 41.06], [1.47, 0.64, 41.06], [6.46, 8.73, 40.66], [8.51, 0.25, 40.66], [1.6, 5.55, 40.66], [3.65, 3.42, 40.66], [1.09, 8.4, 40.59], [5.95, 5.89, 40.59], [9.02, 3.09, 40.59], [4.17, 0.57, 40.59], [2.63, 9.8, 39.82], [7.48, 4.48, 39.81], [5.05, 2.18, 39.47], [0.2, 1.49, 39.47], [0.2, 6.8, 39.47], [5.05, 7.49, 39.47], [2.63, 4.49, 39.12], [7.48, 9.8, 39.13], [4.17, 5.88, 38.35], [9.02, 8.4, 38.34], [5.95, 0.58, 38.34], [1.09, 3.09, 38.35], [8.51, 5.56, 38.28], [6.46, 3.42, 38.28], [3.65, 8.73, 38.28], [1.6, 0.24, 38.28], [8.64, 0.64, 37.88], [1.47, 5.94, 37.88], [6.33, 8.34, 37.88], [3.78, 3.03, 37.88], [5.06, 9.8, 36.93], [0.2, 9.8, 36.93], [0.2, 4.49, 36.93], [5.06, 4.49, 36.93], [2.29, 1.83, 36.93], [7.82, 7.14, 36.93], [2.96, 7.15, 36.93], [7.15, 1.83, 36.93], [1.47, 8.34, 35.98], [8.64, 3.03, 35.97], [3.78, 0.63, 35.97], [6.33, 5.94, 35.97], [1.6, 3.42, 35.58], [3.65, 5.56, 35.58], [6.46, 0.24, 35.58], [8.51, 8.73, 35.58], [5.94, 3.09, 35.51], [1.1, 0.58, 35.51], [4.16, 8.4, 35.51], [9.03, 5.88, 35.51], [7.5, 4.47, 34.74], [2.59, 9.81, 34.73], [0.2, 7.47, 34.38], [5.08, 6.82, 34.4], [5.03, 1.53, 34.38], [0.19, 2.14, 34.38], [7.47, 9.81, 34.04], [2.7, 4.45, 34.03], [8.98, 0.55, 33.3], [4.24, 3.12, 33.12], [1.16, 5.87, 33.28], [5.95, 8.43, 33.13], [3.56, 0.36, 33.26], [1.55, 8.74, 33.2], [8.51, 3.37, 33.22], [6.5, 5.58, 33.27], [3.85, 5.98, 32.88], [6.29, 0.65, 32.83], [1.54, 2.94, 32.86], [8.59, 8.31, 32.79], [0.26, 4.39, 31.96], [5.12, 4.62, 31.76], [4.9, 9.91, 31.96], [0.1, 9.79, 31.84], [7.19, 7.03, 31.89], [3.01, 1.91, 31.7], [7.72, 1.83, 31.78], [2.38, 7.13, 31.91], [6.39, 3.2, 30.88], [3.76, 8.44, 31.07], [8.84, 5.93, 31.07], [1.47, 0.55, 30.91], [8.47, 0.25, 30.53], [2.09, 5.08, 30.78], [3.15, 4.15, 30.72], [1.06, 8.23, 30.44], [6.14, 5.96, 30.45], [9.17, 3.07, 30.53], [4.13, 0.58, 30.45], [2.65, 9.75, 29.86], [7.57, 4.48, 29.72], [0.14, 1.43, 29.47], [-0.01, 6.88, 29.36], [8.9, 5.29, 28.4]], "largest_force_eV_per_A": 0.042}, "notes_on_the_results": {"warnings": ["MgPdF₆'s bare levels, and so the dipole, are those of its partly filled plane, and may be far from a real surface's. So may the line-up, where the crystals hardly bond.", "The slab of In₂O₃ carries a field, by which its levels are put 0.36 eV higher at the interface than in its middle. The values are less sure for that.", "Alone, the slab of In₂O₃ has states deep in its gap, as a face that isn't fully reconstructed does. Its bare levels, the dipole and the work may therefore be far from a real surface's, and so may the line-up where the crystals hardly bond.", "The joined cell has next to no gap in r²SCAN, so the offsets depend on how the states there are filled.", "The joined cell has rearranged, moving an atom of F in MgPdF₆ by 1.5 Å, and another search could end elsewhere.", "The crystals have begun to react or mix, and the values include that. These atoms have lost at least half of their shortest bonds to their own crystal, and are bonded to the other: 1 F of MgPdF₆ (from Pd to In).", "Alone, the slab of In₂O₃ has rearranged, moving an atom of O by 2.8 Å. Its bare levels are that slab's, and the work is measured against it.", "The joined cell is the search's own, and wasn't started again from the lower bare film, so it may not be the lowest. A lower one would have a higher work, and could have another line-up and dipole.", "The comparison with measurements had each search's own bare slabs and joined cell, so it doesn't test a work that is found this way."]}, "run_times": ["structure search with the learned potential PET-MAD and D3 (352 atoms): 1,824 s on 16 vCPUs (AMD EPYC).", "r²SCAN+rVV10 potentials and edges of a bulk crystal in our DFT code, 2 runs (8 to 40 atoms): 14 to 42 s each on 16 vCPUs (Intel Xeon).", "HSE06 band edges of a bulk crystal in our DFT code (8 atoms): 21 s on 16 vCPUs (Intel Xeon).", "HSE06 band edges of a bulk crystal in our DFT code (40 atoms): 15 s on 60 vCPUs (AMD EPYC).", "r²SCAN+rVV10 relaxation of a slab in our DFT code, 7 runs (160 to 352 atoms): 275 to 3,974 s each on 16 vCPUs (Intel Xeon).", "r²SCAN+rVV10 single point of a slab in our DFT code, 5 runs (160 to 352 atoms): 92 to 952 s each on 16 vCPUs (Intel Xeon).", "r²SCAN+rVV10 relaxation of the film that starts from the table's slab in our DFT code (160 atoms): 548 s on 16 vCPUs (Intel Xeon).", "r²SCAN+rVV10 single point of the film that starts from the table's slab in our DFT code (160 atoms): 98 s on 16 vCPUs (Intel Xeon).", "HSE06 band edges of MgPdF₆, at listed points and over the zone, in our DFT code (8 atoms): 15 s on 16 vCPUs (AMD EPYC).", "HSE06 band edges of In₂O₃, at listed points and over the zone, in our DFT code (40 atoms): 23 s on 16 vCPUs (Intel Xeon)."]}